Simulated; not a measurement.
{"formula": "AgAsO4", "space_group": "C2/c", "property": "effective masses", "method": {"name": "r²SCAN without spin–orbit coupling or phonons, as the bare bands' conductivity masses, averaged over each edge's carriers at 300 K", "program": "The DFT code and BoltzTraP2 26.3.1"}, "notes": ["A carrier's mass is the harmonic mean over directions.", "The distance to the next band is the least at one k-point, among the states within 0.1 eV of the edge.", "Coordinates of k are in the reciprocal axes of the conventional cell.", "The remaining notes are on the crystal's structure and ground state.", "In our tests on oxides and fluorides of Cu or Ag that is beyond divalent, the gap in r²SCAN was typically 45 to 65% narrower than HSE06's, which may itself be too wide."], "caution": "Some of these results are doubtful; see the notes after them.", "values": {"electron_mass_mₑ": 4.3, "electron_masses_by_direction_mₑ": {"at 5° from [10−1]": 3.1, "along b": 4.7, "at 2° from [101]": 5.8}, "electron_density_of_states_mass_mₑ": 5.8, "effective_density_of_conduction_states_at_300_K_per_cm3": 3.5e+20, "conduction_bottom_at": "near k = (0.91, 0.01, −0.22)", "distance_to_the_next_conduction_band_eV": 0.06, "hole_mass_mₑ": 3.9, "hole_masses_by_direction_mₑ": {"at 7° from [10−1]": 1.9, "along b": 6.3, "at 10° from [101]": 12}, "hole_density_of_states_mass_mₑ": 5.5, "effective_density_of_valence_states_at_300_K_per_cm3": 3.3e+20, "valence_top_at": "zone-boundary point k = (1, 0, 0)", "distance_to_the_next_valence_band_eV": 0.04}, "structure": {"cell": {"a": 8.076, "b": 5.848, "c": 7.663, "beta": 96.52}, "sites": [["Ag", "4c", 0.25, 0.25, 0], ["As", "4e", 0, 0.0721, 0.25], ["O", "8f", 0.0197, 0.2355, 0.0696], ["O", "8f", 0.1817, 0.0764, 0.7803]], "relaxed_in": "r²SCAN", "starting_structure": "a guess, made by putting other elements into another crystal's structure, and relaxing or resizing it with learned potentials"}, "ground_state": {"method": "r²SCAN", "program": "dft", "energy_above_hull_meV_per_atom": 75, "magnetic_order": "none"}, "notes_on_the_results": {"notes": ["The gap of these bands, 1.54 eV, is well under HSE06's with spin–orbit coupling, 2.80, so their edges may be other states than the real ones, or have other shapes."], "on_the_method": {"known_error": "We have no test on bands as narrow as its electrons' and holes', whose masses depend strongly on the functional, and whose real carriers often hop as small polarons."}}, "run_times": {"this_property": ["r²SCAN single point with band energies, 2 runs (12 atoms, 48 k-points): 8 s (bands at 1 k-point) and 17 s (bands at 82 k-points) on 4 vCPUs (AMD EPYC).", "r²SCAN single point with band energies, 4 runs (12 atoms, 48 k-points): from 10 s (bands at 267 k-points) to 15 s (bands at 320 k-points) on 16 vCPUs (AMD EPYC), summing to 50 s.", "BoltzTraP2, band interpolation and Boltzmann transport (12 atoms, 6 bands, 605 irreducible k-points): 9 s on 4 vCPUs (AMD EPYC).", "Together these used 16 vCPU-minutes."]}}